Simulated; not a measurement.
{"formula": "Ba9SrTi10O30", "space_group": "P4", "property": "the electronic and static permittivities, Born charges and optical vibrations at Γ", "method": {"name": "the dielectric response, starting from the crystal as relaxed in r²SCAN0", "program": "our DFT code", "run_in": "r²SCAN0", "by_quantity": ["birefringence: r²SCAN0, of the electrons alone, at long wavelengths; in size", "refractive index: r²SCAN0, of the electrons alone, at long wavelengths"], "in_general": "Perturbation theory gives the electronic permittivity and, except in most magnets, the Born charges. Where it can't take the ground state's functional, another stands in. Harmonic vibrations give the ions' part. Against measurements, r²SCAN's electronic permittivity was typically 5% off (HSE06's 2%), at worst 31% high or 66% low, and the top frequency 3%. Across 120 crystals, r²SCAN's static permittivity was typically 4% off below 20, and 21% above. Our DFT code gives the electrons' response and force constants. A repeat uses VASP. Our own scripts take slopes where runs give only forces or Berry phases, impose symmetry and sum rules, find the modes, and apply Gonze and Lee's formulas.", "caveats": ["Our DFT code calculated the response to a field and the vibrations at Γ by perturbation theory in r²SCAN0, for the relaxed crystal. The force constants come from a coarser k-mesh than usual, and are corrected by the change that r²SCAN shows between the two. The field's k-mesh was a little too coarse. So the response is corrected by two thirds of the change that r²SCAN shows from that mesh to a converged one, since HSE06's electronic permittivity changed by about that share in our tests.", "But for a few atoms, the crystal's cell is nearly 10 copies of a smaller one. The smaller cell's bands and phonon branches are folded into this one's zone, so a gap may be direct, or a state or mode lie at Γ, only by that folding.", "The real crystal has Ba and Sr at random. This is an ordered model of it, in a supercell of ten formula units."]}, "notes": ["But for a few atoms, the crystal's cell is nearly 10 copies of a smaller one. The smaller cell's bands and phonon branches are folded into this one's zone, so a gap may be direct, or a state or mode lie at Γ, only by that folding."], "caution": "Some of these results are doubtful; see the notes after them.", "values": {"electronic_permittivity": 4.74, "static_permittivity": null, "refractive_index": 2.176, "birefringence": 0.089, "lowest_optical_vibration_at_Γ_in_cm⁻¹": -112, "highest_vibration_at_Γ_without_the_longitudinal_shift_in_cm⁻¹": 818, "highest_vibration_at_Γ_with_the_longitudinal_shift_in_cm⁻¹": 818}, "structure": {"cell": {"a": 8.811, "c": 8.13}, "sites": [["Ba", "1a", 0, 0, 0], ["Ba", "4d", 0.1995, 0.4008, -0.0006], ["Ba", "4d", 0.1997, 0.4005, 0.4999], ["Sr", "1a", 0, 0, 0.4922], ["Ti", "1b", 0.5, 0.5, 0.2409], ["Ti", "1b", 0.5, 0.5, 0.7403], ["Ti", "4d", 0.0998, 0.7013, 0.2423], ["Ti", "4d", 0.0993, 0.7023, 0.7389], ["O", "1b", 0.5, 0.5, 0.0182], ["O", "1b", 0.5, 0.5, 0.518], ["O", "2c", 0, 0.5, 0.261], ["O", "2c", 0, 0.5, 0.7573], ["O", "4d", 0.0986, 0.1976, 0.2636], ["O", "4d", 0.0991, 0.1988, 0.7585], ["O", "4d", 0.0996, 0.7012, 0.0195], ["O", "4d", 0.0988, 0.7052, 0.517], ["O", "4d", 0.3003, 0.6011, 0.2602], ["O", "4d", 0.3, 0.6011, 0.7589]], "relaxed_in": "r²SCAN0", "starting_structure": "a guess, made by putting Sr on some of the Ba sites of a supercell of BaTiO3"}, "notes_on_the_results": {"notes": ["Our DFT code calculated the response to a field and the vibrations at Γ by perturbation theory in r²SCAN0, for the relaxed crystal. The force constants come from a coarser k-mesh than usual, and are corrected by the change that r²SCAN shows between the two. The field's k-mesh was a little too coarse. So the response is corrected by two thirds of the change that r²SCAN shows from that mesh to a converged one, since HSE06's electronic permittivity changed by about that share in our tests. Uncorrected, its mean is 4.70.", "Electronic permittivity ε∞, with the ions held: 4.86 in the plane of a and b and 4.48 along c, with a mean of 4.74. Well below the gap and above the vibrations, the mean gives a refractive index of 2.176, and the birefringence is 0.089, with the lower index for a field along c.", "Born charges in e, as means over directions, with their range over an element's sites: Ba +2.73 to +2.74, Sr +2.56, Ti +6.10 to +6.13, O −3.06 to −2.73.", "The static permittivity is too unsure to count as a result. A vibration at Γ is imaginary, at 112i cm⁻¹, so in r²SCAN0 the crystal would distort, unless zero-point motion or heat holds it. The ions' response holds only at a minimum. From the electrons and the real vibrations alone, the static permittivity would be 7.80 in the plane of a and b and 20.8 along c, with a mean of 12.1.", "Optical vibrations at Γ, without the longitudinal shift, run from 112i to 818 cm⁻¹, and number 147. Other imaginary ones lie at 88i cm⁻¹. The lowest one's kinetic energy is 54% O and 45% Ti, and the highest one's 91% O. With the field that a long polar wave brings, the polar vibrations reach 813 cm⁻¹ at most, so the highest frequency is still the 818 of one that isn't polar.", "By site, the lowest vibration's kinetic energy is 20% Ti4, 17% Ti3 and 11% O10."], "on_the_method": {"caveats": ["The static permittivity is too unsure to count as a result. A vibration at Γ is imaginary, at 112i cm⁻¹, so in r²SCAN0 the crystal would distort, unless zero-point motion or heat holds it.", "Other imaginary ones lie at 88i cm⁻¹."]}}, "run_times": {"this_calculation": ["Our DFT code, r²SCAN0 DFPT Γ-point phonons with their ground state (50 atoms, 8 k-points): 3.3 h on 32 vCPUs (AMD EPYC).", "Our DFT code, r²SCAN DFPT Γ-point phonons with their ground state, 2 runs (50 atoms): 27 min (8 k-points) and 2.2 h (36 k-points) on 16 vCPUs (AMD EPYC).", "Our DFT code, r²SCAN0 single point (50 atoms, 8 k-points): 3.9 min on 16 vCPUs (AMD EPYC).", "Our DFT code, r²SCAN0 DFPT permittivity and Born charges with their ground state (50 atoms, 8 k-points): 9.4 min on 32 vCPUs (AMD EPYC).", "Our DFT code, r²SCAN DFPT permittivity and Born charges with their ground state, 2 runs (50 atoms): 2.5 min (8 k-points) and 14 min (36 k-points, 4×4×4 k-mesh for the field's response in a reduced basis) on 16 vCPUs.", "Together these used 157 vCPU-hours."]}}